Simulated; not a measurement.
{"formula": "Ba7In4Ge9", "space_group": "Fmm2", "property": "plasma frequency and Fermi velocity", "method": {"name": "r²SCAN", "program": "The DFT code and BoltzTraP2 26.3.1", "known_error": "In our tests on 28 metals, its plasma frequencies missed the measured ones by 13% in the median and were mostly too high, most of all in the magnets Fe and FeSn, at 1.7 and 2.6 times the measured."}, "notes": ["BoltzTraP2 interpolated the bands from 1190 irreducible k-points. The sums over the Fermi surface are at 300 K, without spin–orbit coupling. The plasma frequency is Drude's, unscreened. All electrons are taken to have one mean free path λ, which isn't calculated. Correlations that make electrons heavier are left out."], "values": {"plasma_frequency_eV": 1.48, "rms_fermi_velocity_1e5_m_per_s": 2.23, "resistivity_times_mean_free_path_1e-16_ohm_m2": 58.1, "lowest_plasma_frequency_eV": 1.07, "highest_plasma_frequency_eV": 2.08, "resistivity_times_mean_free_path_along_best_axis_1e-16_ohm_m2": 33.8, "resistivity_times_mean_free_path_along_worst_axis_1e-16_ohm_m2": 91.8}, "structure": {"cell": {"a": 10.531, "b": 26.718, "c": 8.893}, "sites": [["Ba", "4a", 0, 0, 0], ["Ba", "8b", 0.25, 0.25, 0.0622], ["Ba", "16e", 0.2192, 0.1012, 0.3224], ["In", "8c", 0, 0.0636, 0.6416], ["In", "8c", 0, 0.1997, 0.8189], ["Ge", "4a", 0, 0, 0.3822], ["Ge", "8c", 0, 0.1423, 0.0613], ["Ge", "8c", 0, 0.1585, 0.5529], ["Ge", "8c", 0, 0.2008, 0.2981], ["Ge", "8d", 0.1945, 0, 0.5756]], "relaxed_in": "r²SCAN", "starting_structure": "a guess, made by putting other elements into another crystal's structure, and relaxing or resizing it with learned potentials"}, "ground_state": {"method": "r²SCAN", "program": "dft", "energy_above_hull_meV_per_atom": 57, "magnetic_order": "none"}, "notes_on_the_results": {"notes": ["The plasma frequency is 2.08 eV along c, 1.08 along a and 1.07 along b, with a root mean square of 1.48. On their own k-mesh, these sums have 0.53 states per eV and atom at the Fermi level.", "The resistivity times λ is 33.8 × 10⁻¹⁶ Ω m² along c, 89.5 along b and 91.8 along a, with a harmonic mean of 58.1."]}, "run_times": {"this_property": ["r²SCAN single point with band energies, 9 runs (20 atoms, 96 k-points): from 16 s (bands at 30 k-points) to 11 min (bands at 1,190 k-points) on 16 vCPUs, summing to 33 min.", "BoltzTraP2, band interpolation and Boltzmann transport, 5 runs (20 atoms): from 2 s (5 bands, 30 irreducible k-points) to 7 s (6 bands, 1,190 irreducible k-points) on 4 vCPUs (Intel Xeon), summing to 16 s.", "Together these used 8.9 vCPU-hours."]}}